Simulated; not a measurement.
{"title": "P dissolved in ZrSi₂, between its sites and at its vacancies", "series": ["Light impurities in ZrSi₂, at Si vacancies", "Light impurities in ZrSi₂, at Zr vacancies", "Light impurities in ZrSi₂, between the sites", "P in silicides, at vacancies", "P in silicides, between the sites"], "method": "Plane-wave PAW DFT in VASP 6.6.1, in a neutral periodic cell of the ideal crystal, of fixed size, with no spin–orbit coupling. The supercells have no spin, though PBEsol tested the guest's main structures for a moment. The learned potentials PET-MAD-S 1.6 and PET-OMat-S 1.0 proposed structures and shaped the optimiser's steps, and give none of the values. r²SCAN relaxed them with quicker settings: a coarse 2×2×2 k-mesh, a smearing of 0.2 eV, a cutoff of 400 eV, and softer PAW datasets, some with fewer semicore shells. Those also gave the guest's force constants, by central differences with the host held still. Its final energies are single points at 500 eV, with the recommended or harder datasets, on a 4×4×4 mesh in the coarse mesh's density (Harris's energy), extrapolated from a smearing of 0.1 eV to none. For those each structure was given any symmetry that it had within 0.1 Å, and stretched to those datasets' lattice, which was relaxed at 800 eV. r²SCAN+rVV10, PBEsol and RPBE gave single points at those structures on the coarse mesh, stretched to each one's own lattice (for r²SCAN+rVV10 only to first order, by the pressure), and take r²SCAN's correction for the mesh and its force constants. Each relaxed its own gases and elements.", "search": "Each potential relaxed the guest from starts all over the crystal and within 2.8 Å of each vacancy, and shook the lowest forms. Forms with a neighbour of another element in the vacancy, and the guest at that neighbour's site, were also sought. r²SCAN screened the unlike low ones by single points, and relaxed the likeliest. A lower form can be missed, and the guest meets no other defect or guest. Twenty random cases were searched again, harder and from another seed but with the same potentials. They gave no lower interstitial, and one trap that was 0.04 eV lower. ", "definitions": "A solution energy is that of putting one guest atom in the crystal, in the lowest form found, and is positive where that costs energy. It's static unless it has the zero-point energies, of the guest and the gas alone. At a vacancy the guest may take the empty site or lie beside it, and the removed atom joins its own pure element (diamond-cubic Si; hexagonal close-packed Zr), so those energies are lower in a crystal that is poor in that element, and the sites are not for one equilibrium. A binding energy is that gained when an interstitial guest meets a vacancy that is already there. A solubility is the guests per host atom in equilibrium with 1 bar of each named gas, for an ideal gas and guests that don't meet. Above about −2 it only says how far the guest's activity must fall for the solution to be dilute, and any compound that the guest forms with the host would cap it. Values at a temperature count the guest's own harmonic vibrations and its equivalent places, but not the host's vibrations, expansion, melting or changes of phase, which can be worth a decade or two. A relaxation volume is the defect's swelling of the crystal at a fixed shape: the rise in the cell's pressure times its volume, over the bulk modulus for an even scaling of the perfect crystal. A free crystal's can differ much where the crystal is anisotropic or its atoms shift under pressure, and a small one even in sign. The strain energy is roughly what the even swelling would release, and hasn't been taken off.", "known_errors": "We found no sound measurement for this sort of guest and host, so these values are unchecked. In tests, a still finer mesh moved solution and binding energies by up to 0.07 eV (6%) in eight cases, harder datasets at 600 eV by up to 0.04 eV (1%) in six, and a self-consistent density moved five solution energies by up to 0.03 eV (1%). Seventeen metals' vacancies were within 3% of a second program's. The fine mesh's own correction can be 0.6 eV (20 to 60%), so the other methods, which borrow it, aren't wholly independent. The cell's size wasn't tested. Relaxation volumes come from the coarse mesh, and were up to 12% off for five interstitials, and probably about 20% for copper's vacancy, though one doubtful test gave 50%.", "doubts": ["Some of these results are doubtful; see the notes after them."], "host": {"name": "ZrSi₂", "structure": "ZrSi₂ type (C49)", "space_group": "Cmcm (63)", "r²SCAN lattice constants, Å": [3.688, 14.867, 3.666], "r²SCAN bulk modulus, under a uniform stretch with no relaxation, GPa": 136, "supercell": "120 sites, about 14 Å or more from their images", "formation energy, eV per atom": {"r²SCAN": -0.66, "r²SCAN+rVV10": -0.68, "PBEsol": -0.76, "RPBE": -0.63}, "r²SCAN mean Bader charges, e": {"Zr": 1.41, "Si": -0.71}}, "forms": {"as an interstitial": {"solution energy, eV": {"from P₂ gas": {"static": {"r²SCAN": 2.01, "r²SCAN+rVV10": 1.85, "PBEsol": 1.74, "RPBE": 2.23}, "with zero-point energies": {"r²SCAN": 2.04, "r²SCAN+rVV10": 1.88, "PBEsol": 1.77, "RPBE": 2.26}}, "from PH₃, leaving H₂": {"static": {"r²SCAN": 2.98, "r²SCAN+rVV10": 2.83, "PBEsol": 2.81, "RPBE": 3.04}, "with zero-point energies": {"r²SCAN": 2.79, "r²SCAN+rVV10": 2.64, "PBEsol": 2.63, "RPBE": 2.86}}}, "agreement": "r²SCAN, r²SCAN+rVV10, PBEsol and RPBE put the static solution energy from P₂ gas from 1.74 to 2.23 eV, a spread of 24% of r²SCAN's value.", "log₁₀ of the solubility in this form": {"under P₂": {"100 °C": {"r²SCAN": -32.1, "r²SCAN+rVV10": -30.0, "PBEsol": -28.5, "RPBE": -35.1}, "400 °C": {"r²SCAN": -19.8, "r²SCAN+rVV10": -18.6, "PBEsol": -17.7, "RPBE": -21.4}, "800 °C": {"r²SCAN": -13.9, "r²SCAN+rVV10": -13.1, "PBEsol": -12.6, "RPBE": -14.9}}, "under PH₃ and H₂": {"100 °C": {"r²SCAN": -38.4, "r²SCAN+rVV10": -36.3, "PBEsol": -36.2, "RPBE": -39.3}, "400 °C": {"r²SCAN": -20.8, "r²SCAN+rVV10": -19.7, "PBEsol": -19.6, "RPBE": -21.3}, "800 °C": {"r²SCAN": -12.4, "r²SCAN+rVV10": -11.7, "PBEsol": -11.7, "RPBE": -12.7}}}, "r²SCAN's lowest form": {"form": "The guest is on a site of Si, 0.38 Å from its centre. An atom of Si (2.3 Å from the guest) lies off the sites, or shares one.", "guest's nearest atoms' distances, Å": {"Si": [2.34, 2.42, 2.42], "Zr": [2.63, 2.8, 2.8, 2.98]}, "guest's Bader charge, e": -1.32, "guest's Bader volume, Å³": 19.2, "quanta of the guest's vibrations, meV": [29, 30, 41], "relaxation volume, Å³": 15.3, "strain energy of the fixed cell, eV": 0.05, "atoms around the guest (x y z from it, Å)": "Si 2.21 0.78 0.00; Si -1.54 0.00 -1.87; Si -1.54 0.00 1.87; Zr -1.51 -2.15 0.00; Zr 0.37 2.10 -1.82; Zr 0.37 2.10 1.82; Zr 2.22 -1.99 0.00; Si 2.25 -0.03 -2.16; Si 2.25 -0.03 2.16; Si -1.48 2.97 0.00; Si -3.36 -0.01 0.00; Si 0.39 -2.94 -1.84; Si 0.39 -2.94 1.84"}, "other low forms": [{"static energy over that form, eV": {"r²SCAN": 0.08, "r²SCAN+rVV10": 0.08, "PBEsol": 0.07, "RPBE": 0.07}, "in r²SCAN": {"form": "The guest is on a site of Si, 0.36 Å from its centre. An atom of Si (2.3 Å from the guest) lies off the sites, or shares one.", "guest's nearest atoms' distances, Å": {"Si": [2.3, 2.44, 2.44], "Zr": [2.63, 2.82, 2.82, 2.93]}, "guest's Bader charge, e": -1.32, "guest's Bader volume, Å³": 19.1, "quanta of the guest's vibrations, meV": [28, 29, 41], "relaxation volume, Å³": 15.5, "strain energy of the fixed cell, eV": 0.05, "atoms around the guest (x y z from it, Å)": "Si 0.00 -0.80 2.16; Si 1.88 -0.01 -1.54; Si -1.88 -0.01 -1.54; Zr 0.00 2.14 -1.53; Zr 1.82 -2.12 0.36; Zr -1.82 -2.12 0.36; Zr 0.00 1.98 2.17; Si 2.18 0.01 2.22; Si -2.18 0.01 2.22; Si 0.00 -2.99 -1.49; Si 0.00 -0.02 -3.35; Si 1.84 2.92 0.35; Si -1.84 2.92 0.35"}}, {"static energy over that form, eV": {"r²SCAN": 0.19, "r²SCAN+rVV10": 0.19, "PBEsol": 0.21, "RPBE": 0.2}, "in r²SCAN": {"form": "The guest is on a site of Si, 0.02 Å from its centre. An atom of Si (4.2 Å from the guest) lies off the sites, or shares one.", "guest's nearest atoms' distances, Å": {"Si": [2.44, 2.65, 2.65, 2.67], "Zr": [2.77, 2.78, 2.8, 2.83]}, "guest's Bader charge, e": -1.1, "guest's Bader volume, Å³": 19.5, "quanta of the guest's vibrations, meV": [24, 30, 34], "relaxation volume, Å³": 15.4, "strain energy of the fixed cell, eV": 0.05, "atoms around the guest (x y z from it, Å)": "Si 1.87 -0.04 1.56; Si -1.89 0.02 -1.86; Si 1.88 0.01 -1.87; Si -1.93 0.02 1.85; Zr 0.01 2.11 -1.79; Zr -1.83 -2.09 0.02; Zr 0.01 2.11 1.85; Zr 1.84 -2.15 -0.03; Si -1.83 2.96 0.03; Si 0.01 -2.94 1.86; Si -0.01 -2.96 -1.83"}}]}, "at the Si vacancy": {"site": "Si has 2 kinds of site, and its lowest vacancy found is on the Wyckoff site 4c with or without the guest.", "lone vacancy's formation energy, eV": {"r²SCAN": 0.84, "r²SCAN+rVV10": 0.94, "PBEsol": 1.29, "RPBE": 0.91}, "solution energy, with the making of the vacancy, eV": {"from P₂ gas": {"static": {"r²SCAN": -1.05, "r²SCAN+rVV10": -1.22, "PBEsol": -1.16, "RPBE": -0.64}, "with zero-point energies": {"r²SCAN": -1.02, "r²SCAN+rVV10": -1.19, "PBEsol": -1.13, "RPBE": -0.61}}, "from PH₃, leaving H₂": {"static": {"r²SCAN": -0.08, "r²SCAN+rVV10": -0.24, "PBEsol": -0.09, "RPBE": 0.17}, "with zero-point energies": {"r²SCAN": -0.27, "r²SCAN+rVV10": -0.43, "PBEsol": -0.27, "RPBE": -0.01}}}, "binding energy, eV": {"static": {"r²SCAN": 3.91, "r²SCAN+rVV10": 4.01, "PBEsol": 4.19, "RPBE": 3.78}, "with zero-point energies": {"r²SCAN": 3.9, "r²SCAN+rVV10": 4.01, "PBEsol": 4.18, "RPBE": 3.78}}, "agreement": "r²SCAN, r²SCAN+rVV10, PBEsol and RPBE put the static binding energy from 3.78 to 4.19 eV, a spread of 10% of r²SCAN's value.", "log₁₀ of the vacancies per host atom that would trap half of the guests": {"100 °C": {"r²SCAN": -52.8, "r²SCAN+rVV10": -54.2, "PBEsol": -56.6, "RPBE": -51.1}, "400 °C": {"r²SCAN": -29.2, "r²SCAN+rVV10": -30.0, "PBEsol": -31.3, "RPBE": -28.3}, "800 °C": {"r²SCAN": -18.2, "r²SCAN+rVV10": -18.7, "PBEsol": -19.5, "RPBE": -17.6}}, "in r²SCAN": {"form": "The guest is on a site of Si, 0.07 Å from its centre.", "guest's nearest atoms' distances, Å": {"Si": [2.39, 2.39], "Zr": [2.71, 2.71, 2.71, 2.71, 2.93, 2.93]}, "guest's Bader charge, e": -1.48, "guest's Bader volume, Å³": 20.0, "quanta of the guest's vibrations, meV": [30, 35, 39], "relaxation volume, Å³": -1.3, "strain energy of the fixed cell, eV": 0.0, "atoms around the guest (x y z from it, Å)": "Si 0.00 1.52 1.84; Si 0.00 1.52 -1.84; Zr -1.82 -0.88 -1.80; Zr -1.82 -0.88 1.80; Zr 1.82 -0.88 -1.80; Zr 1.82 -0.88 1.80; Zr 1.84 2.28 0.00; Zr -1.84 2.28 0.00"}}, "at the Zr vacancy": {"lone vacancy's formation energy, eV": {"r²SCAN": 3.66, "r²SCAN+rVV10": 3.74, "PBEsol": 3.68, "RPBE": 3.37}, "solution energy, with the making of the vacancy, eV": {"from P₂ gas": {"static": {"r²SCAN": 3.26, "r²SCAN+rVV10": 3.1, "PBEsol": 2.85, "RPBE": 3.19}, "with zero-point energies": {"r²SCAN": 3.29, "r²SCAN+rVV10": 3.13, "PBEsol": 2.88, "RPBE": 3.22}}, "from PH₃, leaving H₂": {"static": {"r²SCAN": 4.23, "r²SCAN+rVV10": 4.08, "PBEsol": 3.92, "RPBE": 4.0}, "with zero-point energies": {"r²SCAN": 4.05, "r²SCAN+rVV10": 3.89, "PBEsol": 3.74, "RPBE": 3.82}}}, "binding energy, eV": {"static": {"r²SCAN": 2.41, "r²SCAN+rVV10": 2.48, "PBEsol": 2.58, "RPBE": 2.41}, "with zero-point energies": {"r²SCAN": 2.4, "r²SCAN+rVV10": 2.48, "PBEsol": 2.57, "RPBE": 2.41}}, "agreement": "r²SCAN, r²SCAN+rVV10, PBEsol and RPBE put the static binding energy from 2.41 to 2.58 eV, a spread of 7% of r²SCAN's value.", "log₁₀ of the vacancies per host atom that would trap half of the guests": {"100 °C": {"r²SCAN": -32.8, "r²SCAN+rVV10": -33.9, "PBEsol": -35.1, "RPBE": -32.9}, "400 °C": {"r²SCAN": -18.3, "r²SCAN+rVV10": -18.8, "PBEsol": -19.5, "RPBE": -18.3}, "800 °C": {"r²SCAN": -11.4, "r²SCAN+rVV10": -11.8, "PBEsol": -12.2, "RPBE": -11.4}}, "in r²SCAN": {"form": "The guest is on a site of Si, 0.04 Å from its centre. An atom of Si (3.4 Å from the guest) stands on a site of Zr.", "guest's nearest atoms' distances, Å": {"Si": [2.34, 2.34], "Zr": [2.71, 2.71, 2.72, 2.72, 2.95]}, "guest's Bader charge, e": -1.5, "guest's Bader volume, Å³": 20.4, "quanta of the guest's vibrations, meV": [32, 36, 39], "relaxation volume, Å³": -0.7, "strain energy of the fixed cell, eV": 0.0, "atoms around the guest (x y z from it, Å)": "Si -0.16 -1.57 1.73; Si -0.16 -1.57 -1.73; Zr 1.83 0.87 -1.81; Zr 1.83 0.87 1.81; Zr -1.83 0.87 -1.81; Zr -1.83 0.87 1.81; Zr 1.83 -2.32 0.00; Si -1.71 -2.90 0.00"}}}, "notes_on_the_results": {"doubts": ["In the lowest interstitial at least one of the host's atoms has left its own site, which may take a high barrier. The values assume that such an atom stays near, though it may go off altogether and leave the guest with a vacancy. By the quicker settings, the guest in the undisturbed crystal lies about 1.2 eV higher, and would have a higher solution energy, a stronger binding to vacancies and perhaps a lower barrier, by up to that much."]}, "run_times": ["a perfect crystal, relaxed in r²SCAN in VASP, 4 runs (2 to 6 atoms): 74 to 1,151 s each on 32 vCPUs (AMD EPYC, Intel Xeon).", "a perfect crystal, relaxed in PBEsol in VASP, 3 runs (2 to 6 atoms): 35 to 1,003 s each on 32 vCPUs (AMD EPYC).", "a perfect crystal, relaxed in RPBE in VASP, 3 runs (2 to 6 atoms): 33 to 723 s each on 32 vCPUs (AMD EPYC, Intel Xeon).", "a perfect crystal, relaxed in r²SCAN+rVV10 in VASP, 3 runs (2 to 6 atoms): 77 to 1,486 s each on 32 vCPUs (AMD EPYC).", "a reference gas, relaxed in r²SCAN in VASP, with its vibrations, 3 runs (2 to 4 atoms): 186 to 377 s each on 16 vCPUs (AMD EPYC).", "a reference gas, relaxed in PBEsol in VASP, with its vibrations, 3 runs (2 to 4 atoms): 65 to 195 s each on 16 vCPUs (AMD EPYC, Intel Xeon).", "a reference gas, relaxed in RPBE in VASP, with its vibrations, 3 runs (2 to 4 atoms): 90 to 153 s each on 16 vCPUs (AMD EPYC).", "a reference gas, relaxed in r²SCAN+rVV10 in VASP, with its vibrations, 3 runs (2 to 4 atoms): 446 to 859 s each on 16 vCPUs (AMD EPYC).", "single points in r²SCAN and r²SCAN+rVV10 in VASP, with Bader charges by critic2, and r²SCAN's levels on the fine mesh, 14 runs (119 to 121 atoms): 3,486 to 10,625 s each on 32 vCPUs (AMD EPYC, Intel Xeon).", "a PBEsol single point in VASP, on the coarse mesh, 14 runs (119 to 121 atoms): 550 to 1,058 s each on 16 vCPUs (AMD EPYC, Intel Xeon).", "a RPBE single point in VASP, on the coarse mesh, 14 runs (119 to 121 atoms): 641 to 1,151 s each on 16 vCPUs (AMD EPYC, Intel Xeon).", "a search for forms and paths with the learned potential PET-MAD-S 1.6, which only proposes structures (121 atoms): 3,780 s on 8 vCPUs (AMD EPYC).", "a search for forms and paths with the learned potential PET-OMat-S 1.0, which only proposes structures (121 atoms): 1,316 s on 8 vCPUs (AMD EPYC).", "the choice of the next runs, with any further paths from the learned potential PET-MAD-S 1.6, 17 runs: 2 to 571 s each on 4 vCPUs (AMD EPYC, Intel Xeon).", "a r²SCAN single point in VASP, to screen a proposed structure, 71 runs (119 to 121 atoms): 568 to 2,068 s each on 16 vCPUs (AMD EPYC, Intel Xeon).", "a r²SCAN relaxation in VASP, with the guest's force constants, 9 runs (120 to 121 atoms): 1,967 to 4,430 s each on 32 vCPUs (AMD EPYC, Intel Xeon).", "a r²SCAN search for a saddle in VASP, with the guest's force constants and a descent to its ends, 11 runs (121 atoms): 2,365 to 20,382 s each on 32 vCPUs (AMD EPYC, Intel Xeon).", "a r²SCAN search for a saddle in VASP, from an elastic band, with the guest's force constants and a descent to its ends (121 atoms): 16,825 s on 32 vCPUs (Intel Xeon).", "PBEsol single points in VASP, with and without spin, 4 runs (120 to 121 atoms): 1,276 to 2,339 s each on 16 vCPUs (AMD EPYC, Intel Xeon).", "a search for single sites' forms with the learned potential PET-MAD-S 1.6, which only proposes structures, 2 runs (119 atoms): 429 to 802 s each on 4 vCPUs (AMD EPYC).", "a search for single sites' forms with the learned potential PET-OMat-S 1.0, which only proposes structures, 2 runs (119 atoms): 279 to 476 s each on 4 vCPUs (AMD EPYC).", "a r²SCAN relaxation in VASP, 2 runs (119 atoms): 895 to 1,904 s each on 32 vCPUs (AMD EPYC, Intel Xeon).", "a search for the guest's forms at a vacancy with the learned potential PET-MAD-S 1.6, which only proposes structures, 4 runs (120 atoms): 295 to 524 s each on 8 vCPUs (AMD EPYC).", "a search for the guest's forms at a vacancy with the learned potential PET-OMat-S 1.0, which only proposes structures, 2 runs (120 atoms): 212 to 233 s each on 8 vCPUs (AMD EPYC)."]}